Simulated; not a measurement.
{"material": "Fm-3m Ag(111) on I4/mcm Ba₃SiO₅(112)", "family": "metals on semiconductors and insulators", "design": {"substrate": "Ba3SiO5", "film": "Ag", "fit": 1}, "method": "One abrupt interface between two stoichiometric slabs in vacuum, at 0 K, with the film strained to the substrate. Indices are on the axes of each space group's standard setting. Each crystal was relaxed beforehand in r²SCAN+rVV10 in VASP. The learned potential PET-MAD ranked its faces and endings, and with D3 chose the arrangement, and but for magnetic metals and some other magnets set the film's thinning and inner displacements and each slab's far face, which DFT holds as they are. r²SCAN+rVV10 in our DFT code (PAW, 480 eV, dipole correction) relaxed up to 6 Å on each side of the interface, and the same atoms of each slab alone, for up to three pairs of endings. The values are those of the pair with the highest work of separation less the cost of its two cuts, which is the potential's less what the bare slabs gain in DFT. Band edges are those of the unstrained bulk crystals in HSE06, plus any spin–orbit shift from r²SCAN in VASP, lined up by the atoms' potentials in each slab's middle, and followed to the interface along any field there.", "check_against_measurements": {"summary": "The barriers were compared with published measurements on 249 pairs, whatever face was measured and with a pair's two barriers related by its measured gap, and were 0.45 eV off for electrons and 0.53 for holes (root mean square), with the largest misses on wide gaps. Their differences between two substrates under one metal beat predicting none, though for electrons only narrowly without the gaps of over 5 eV, but those between two metals on one substrate didn't: they were 0.44 eV off against 0.38, though 70% of those measured at 0.2 eV or more had the right sign. The works were compared with those of 62 pairs, mostly from liquid drops on ceramics or glass and then raised by 28% (the median by which the solid metals' calculated surface energies exceed their liquids' measured surface tensions), and were 0.76 J/m² too high on average, most of all on nitrides, SiC and diamond, and their differences were worse than predicting none (1.04 against 0.54 J/m²). The dipole is unchecked. Where two metals' barriers were calculated to differ by 0.65 eV or more, the measured difference was typically a third of that, so a ranking of metals is the calculation's, and may not hold in real contacts. The 25 electron barriers that were calculated at 0.6 eV or less, with 1.5 eV or more for holes, were 0.5 eV too low on average. About a fifth of the library was added after this comparison: most of its magnets, ordered alloys and semimetals, every crystal of over 24 atoms, and those with Pr, Nd or a noble gas. Eleven electron barriers with those metals, seven of them Cr's, were then 0.77 eV off, or 0.43 without Cr on BN, which was 2.2 eV too low. Three more were stopped unfinished.", "properties": {"electron barrier": {"bar": "missed, with an error in a change of substrate of 0.63 eV, against a bar of 0.40 and 1.31 for predicting no change", "least_change_taken_as_resolved": "0.65 eV"}, "hole barrier": {"bar": "missed, with an error in a change of substrate of 0.80 eV, against a bar of 0.40 and 1.71 for predicting no change", "least_change_taken_as_resolved": "0.8 eV"}}, "failed": {"a barrier's change between two metals on one substrate": "an error of 0.44 eV, against a bar of 0.40 and 0.38 for predicting no change", "work of separation": "an error in a change of 1.04 J/m², against a bar of 0.45 and 0.54 for predicting no change"}}, "warnings": ["Nothing tests how far the two crystals would react in time, or whether this interface could be grown. Other faces, endings or oxygen contents can give very different values."], "caution": "Some of these results are doubtful; see the notes after them.", "substrate": {"formula": "Ba3SiO5", "space_group": "I4/mcm", "lattice_lengths_A": [7.252, 7.252, 11.241], "face": "(112)", "cells_in_the_ending": 1, "outer_planes_before_relaxing": "Ba₂O, BaO₂ at 1.3 Å, O at 1.6 Å, Si₂O₂ at 1.9 Å (the cut goes through a plane of Ba₄O₂, and leaves it partly filled, with Ba₂O)", "on_the_relaxed_bare_face": "each element's outermost atom lies at a depth of 0.0 Å for Ba, 0.2 Å for O and 1.7 Å for Si", "hse06_gap_eV": 4.94, "r2scan_rvv10_gap_without_spin_orbit_coupling_eV": 3.93, "spin_orbit_coupling_included": true, "bare_ionisation_energy_eV": 3.23, "bare_electron_affinity_eV": -1.71}, "film": {"formula": "Ag", "space_group": "Fm-3m", "lattice_lengths_A": [4.083, 4.083, 4.083], "face": "(111)", "cells_in_the_ending": 1, "outer_planes_before_relaxing": "Ag, Ag at 2.4 Å", "note": "The lattice lengths are the unstrained crystal's, and the bare levels the strained film's.", "bare_work_function_eV": 4.54}, "fit": "11 cells of Ag(111) on 1 of Ba₃SiO₅(112), with [2-31] along [11-1], in 78.0 Å² and 145 atoms; the film is strained by +1.8% and −3.5% in the plane and +0.8% along its normal", "values": {"electron_barrier_eV": 4.27, "hole_barrier_eV": 0.67, "work_of_separation_J_per_m2": 0.43, "shortest_distance_across_A": 2.38, "interface_dipole_eV": 1.98}, "standard_errors": {"electron_barrier_eV": 0.2, "hole_barrier_eV": 0.2, "interface_dipole_eV": 0.2}, "definitions": {"electron_barrier_eV": "The substrate's conduction edge less the Fermi level.", "hole_barrier_eV": "The Fermi level less the substrate's valence edge.", "work_of_separation_J_per_m2": "The energy to part the interface into two relaxed slabs, with the film still strained.", "shortest_distance_across_A": "The shortest distance between an atom of the substrate and one of the film.", "interface_dipole_eV": "How far joining raises the film's levels against the substrate's, from where a common vacuum level puts them.", "standard_errors": "Rough allowances for tied endings, a field in a slab, charge in r²SCAN's bands or a semimetal's gap on the k-mesh. They aren't statistical, and leave out the method's own error."}, "search": ["the learned potential PET-MAD, with D3's dispersion, relaxed 32 placings, and has a work of separation of 0.52 J/m² for this one", "Ba₃SiO₅ ends, before relaxing and in one cell of its face, in Ba₂O, BaO₂ at 1.3 Å, O at 1.6 Å, Si₂O₂ at 1.9 Å (the cut goes through a plane of Ba₄O₂, and leaves it partly filled, with Ba₂O)"], "other_endings": [], "bonding": "shortest distance across 2.38 Å (Ag–O, the film's atom first); contacts within 1.17 times their covalent radii and 0.7 Å of both atoms' shortest: Ag–O 1.3 per nm² at 2.38 Å, Ag–Ba 7.7 per nm² at 3.18–4.09 Å", "structure": {"cell_A": [[7.608, 0.0, 0.0], [0.0, 10.256, 0.0], [0.0, 0.0, 44.8]], "symbols": "Ba Ba O O O Ba O Si Si O O O Ba O O O Ba Ba Ba Ba O O O Ba O Si Si O O O Ba O O O Ba Ba Ba Ba O O O Ba O Si Si O O O Ba O O O Ba Ba Ba Ba O O O Ba O Si Si O O O Ba O O O Ba Ba Ba Ba O O O Ba O Si Si O O O Ba O O O Ba Ba Ag Ag Ag Ag Ag Ag Ag Ag Ag Ag Ag Ag Ag Ag Ag Ag Ag Ag Ag Ag Ag Ag Ag Ag Ag Ag Ag Ag Ag Ag Ag Ag Ag Ag Ag Ag Ag Ag Ag Ag Ag Ag Ag Ag Ag Ag Ag Ag Ag Ag Ag Ag Ag Ag Ag", "substrate_atoms": 90, "positions_from_the_learned_potential_A": [[4.02, 5.11, 7.21], [6.89, 0.66, 7.05], [4.86, 2.61, 7.25], [6.08, 6.34, 8.31], [6.07, 8.96, 8.16], [0.96, 7.55, 8.19], [3.69, 7.57, 8.33], [5.27, 7.68, 8.76], [5.23, 2.58, 8.83], [1.15, 0.05, 8.51], [1.86, 5.06, 8.47], [6.86, 2.46, 9.01], [1.88, 2.54, 9.1], [4.63, 3.93, 9.56], [4.53, 1.31, 9.59], [5.25, 7.79, 10.4], [6.91, 10.25, 10.67], [6.91, 5.06, 10.6], [3.13, 9.6, 10.45], [3.14, 5.84, 10.67], [0.89, 7.67, 10.84], [1.75, 1.25, 11.79], [1.76, 3.87, 11.79], [4.35, 2.55, 12.02], [7.04, 2.58, 12.2], [1.04, 2.56, 12.48], [1.04, 7.69, 12.48], [4.85, 5.13, 12.48], [4.85, -0.0, 12.48], [2.66, 7.69, 12.79], [5.32, 7.69, 13.0], [0.32, 9.01, 13.15], [0.32, 6.38, 13.15], [1.2, 2.56, 14.12], [2.77, 5.13, 14.38], [2.77, -0.0, 14.38], [6.58, 4.43, 14.38], [6.58, 0.7, 14.38], [4.34, 2.56, 14.64], [5.23, 6.38, 15.61], [5.23, 9.01, 15.61], [0.22, 7.69, 15.76], [2.89, 7.69, 15.96], [4.5, 7.69, 16.27], [4.5, 2.56, 16.27], [0.7, -0.0, 16.27], [0.7, 5.13, 16.27], [6.11, 2.56, 16.58], [1.17, 2.56, 16.79], [3.77, 3.88, 16.94], [3.77, 1.25, 16.94], [4.66, 7.69, 17.91], [6.23, -0.0, 18.17], [6.23, 5.13, 18.17], [2.42, 9.56, 18.17], [2.42, 5.83, 18.17], [0.19, 7.69, 18.43], [1.07, 1.25, 19.4], [1.07, 3.88, 19.4], [3.68, 2.56, 19.54], [6.34, 2.56, 19.75], [0.35, 2.56, 20.07], [0.36, 7.71, 20.07], [4.18, 5.14, 19.97], [4.2, 0.0, 19.98], [1.98, 7.71, 20.33], [4.66, 7.71, 20.55], [7.25, 9.02, 20.74], [7.26, 6.4, 20.76], [0.5, 2.58, 21.71], [2.04, 5.17, 22.04], [2.07, 0.03, 21.87], [5.87, 4.39, 21.85], [5.88, 0.65, 22.15], [3.73, 2.54, 22.09], [4.4, 6.32, 23.01], [4.44, 8.93, 22.99], [7.12, 7.67, 23.49], [2.14, 7.71, 23.55], [3.77, 7.65, 23.74], [3.71, 2.58, 23.74], [0.19, 10.18, 23.89], [7.24, 5.12, 23.95], [5.3, 2.66, 24.16], [0.43, 2.72, 24.51], [2.91, 3.9, 24.25], [2.89, 1.28, 24.26], [4.16, 7.62, 25.34], [5.01, 5.07, 25.29], [2.02, 9.61, 25.42], [7.35, 2.28, 37.75], [5.72, 2.01, 35.36], [6.16, 3.62, 33.0], [7.28, 2.45, 30.63], [5.66, 2.2, 28.18], [1.82, 4.14, 37.75], [0.19, 3.88, 35.36], [0.63, 5.48, 33.0], [1.77, 4.29, 30.61], [0.12, 4.06, 28.21], [4.59, 3.21, 37.75], [2.95, 2.94, 35.36], [3.39, 4.55, 33.0], [4.51, 3.34, 30.65], [2.89, 3.11, 28.15], [1.13, 6.94, 37.75], [7.1, 6.67, 35.36], [7.54, 8.28, 33.0], [1.05, 7.08, 30.67], [7.05, 6.84, 28.17], [3.9, 6.01, 37.75], [2.26, 5.74, 35.36], [2.7, 7.35, 33.0], [3.8, 6.2, 30.65], [2.21, 5.92, 28.24], [6.66, 5.07, 37.75], [5.03, 4.81, 35.36], [5.47, 6.42, 33.0], [6.61, 5.23, 30.67], [4.96, 4.99, 28.45], [0.44, 9.74, 37.75], [6.41, 9.47, 35.36], [6.85, 0.82, 33.0], [0.35, 9.9, 30.68], [6.35, 9.65, 28.21], [3.2, 8.8, 37.75], [1.57, 8.54, 35.36], [2.01, 10.14, 33.0], [3.18, 8.94, 30.63], [1.49, 8.69, 28.43], [5.97, 7.87, 37.75], [4.34, 7.61, 35.36], [4.78, 9.21, 33.0], [5.88, 8.01, 30.53], [4.28, 7.79, 27.85], [2.51, 1.35, 37.75], [0.88, 1.08, 35.36], [1.32, 2.69, 33.0], [2.43, 1.5, 30.64], [0.8, 1.27, 28.26], [5.28, 0.41, 37.75], [3.64, 0.15, 35.36], [4.08, 1.75, 33.0], [5.23, 0.57, 30.64], [3.6, 0.33, 28.32]], "relaxed_positions_A": [[4.02, 5.11, 7.21], [6.89, 0.66, 7.05], [4.86, 2.61, 7.25], [6.08, 6.34, 8.31], [6.07, 8.96, 8.16], [0.96, 7.55, 8.19], [3.69, 7.57, 8.33], [5.27, 7.68, 8.76], [5.23, 2.58, 8.83], [1.15, 0.05, 8.51], [1.86, 5.06, 8.47], [6.86, 2.46, 9.01], [1.88, 2.54, 9.1], [4.63, 3.93, 9.56], [4.53, 1.31, 9.59], [5.25, 7.79, 10.4], [6.91, 10.25, 10.67], [6.91, 5.06, 10.6], [3.13, 9.6, 10.45], [3.14, 5.84, 10.67], [0.89, 7.67, 10.84], [1.75, 1.25, 11.79], [1.76, 3.87, 11.79], [4.35, 2.55, 12.02], [7.04, 2.58, 12.2], [1.04, 2.56, 12.48], [1.04, 7.69, 12.48], [4.85, 5.13, 12.48], [4.85, 0.0, 12.48], [2.66, 7.69, 12.79], [5.32, 7.69, 13.0], [0.32, 9.01, 13.15], [0.32, 6.38, 13.15], [1.2, 2.56, 14.12], [2.77, 5.13, 14.38], [2.77, 0.0, 14.38], [6.58, 4.43, 14.38], [6.58, 0.7, 14.38], [4.34, 2.56, 14.64], [5.23, 6.38, 15.61], [5.23, 9.01, 15.61], [0.22, 7.69, 15.76], [2.89, 7.69, 15.96], [4.5, 7.69, 16.27], [4.5, 2.56, 16.27], [0.7, 0.0, 16.27], [0.7, 5.13, 16.27], [6.11, 2.56, 16.58], [1.17, 2.56, 16.79], [3.77, 3.88, 16.94], [3.77, 1.25, 16.94], [4.66, 7.69, 17.91], [6.23, 0.0, 18.17], [6.23, 5.13, 18.17], [2.42, 9.56, 18.17], [2.42, 5.83, 18.17], [0.19, 7.69, 18.43], [1.07, 1.25, 19.4], [1.07, 3.88, 19.4], [3.68, 2.56, 19.54], [6.34, 2.56, 19.75], [0.35, 2.56, 20.07], [0.36, 7.7, 20.07], [4.16, 5.14, 20.01], [4.19, 0.01, 20.02], [1.97, 7.71, 20.35], [4.65, 7.71, 20.55], [7.24, 9.01, 20.75], [7.26, 6.4, 20.76], [0.5, 2.58, 21.71], [2.06, 5.17, 22.0], [2.05, 0.04, 21.85], [5.87, 4.39, 21.85], [5.86, 0.66, 22.14], [3.73, 2.55, 22.08], [4.41, 6.33, 23.04], [4.44, 8.93, 23.02], [7.11, 7.67, 23.43], [2.15, 7.72, 23.57], [3.77, 7.66, 23.77], [3.7, 2.57, 23.72], [0.19, 10.18, 23.88], [7.22, 5.12, 23.96], [5.28, 2.65, 24.16], [0.44, 2.71, 24.48], [2.9, 3.9, 24.24], [2.87, 1.28, 24.24], [4.15, 7.62, 25.37], [5.01, 5.05, 25.27], [2.01, 9.62, 25.39], [7.4, 2.28, 37.73], [5.77, 2.02, 35.35], [6.21, 3.62, 32.99], [7.29, 2.45, 30.64], [5.65, 2.19, 28.22], [1.87, 4.15, 37.73], [0.23, 3.88, 35.35], [0.67, 5.49, 32.99], [1.78, 4.29, 30.62], [0.1, 4.05, 28.24], [4.64, 3.22, 37.73], [3.0, 2.95, 35.35], [3.44, 4.56, 32.99], [4.52, 3.34, 30.66], [2.87, 3.12, 28.22], [1.18, 6.94, 37.73], [7.15, 6.68, 35.35], [7.59, 8.29, 32.99], [1.06, 7.08, 30.67], [7.03, 6.84, 28.22], [3.94, 6.01, 37.73], [2.31, 5.75, 35.35], [2.75, 7.35, 32.99], [3.81, 6.19, 30.64], [2.19, 5.93, 28.25], [6.71, 5.08, 37.73], [5.08, 4.81, 35.35], [5.52, 6.42, 32.99], [6.62, 5.23, 30.67], [4.94, 4.99, 28.45], [0.49, 9.74, 37.73], [6.46, 9.48, 35.35], [6.9, 0.83, 32.99], [0.36, 9.89, 30.67], [6.33, 9.64, 28.21], [3.25, 8.81, 37.73], [1.62, 8.54, 35.35], [2.06, 10.15, 32.99], [3.18, 8.94, 30.62], [1.47, 8.69, 28.42], [6.02, 7.88, 37.73], [4.38, 7.61, 35.35], [4.82, 9.22, 32.99], [5.89, 8.01, 30.55], [4.27, 7.78, 27.74], [2.56, 1.35, 37.73], [0.93, 1.09, 35.35], [1.37, 2.69, 32.99], [2.45, 1.49, 30.65], [0.79, 1.27, 28.29], [5.33, 0.42, 37.73], [3.69, 0.15, 35.35], [4.13, 1.76, 32.99], [5.24, 0.56, 30.63], [3.58, 0.32, 28.33]], "largest_force_eV_per_A": 0.03}, "notes_on_the_results": {"known_limit": "Against measurements of liquid metals on crystals with a gap, this method's works of separation did worse than predicting no change. They are those of ideal, clean faces, and can be many times the measured ones, above all on diamond, SiC and nitrides. Our DFT code often warns that a k-mesh, which is shifted off Γ, lacks the crystal's symmetry. For 107 bulk crystals with that warning, the HSE06 gaps were within 0.1 eV of VASP's. Its effect on the slabs is untested. ", "warnings": ["Ba₃SiO₅'s bare levels, and so the dipole, are those of its partly filled plane, and may be far from a real surface's. So may the line-up, where the crystals hardly bond.", "The Fermi level has reached r²SCAN's own valence band, whose carriers hold it back, so the barriers are less sure. The edges are read just behind the relaxed atoms."]}, "run_times": ["structure search with the learned potential PET-MAD and D3 (145 atoms): 396 s on 16 vCPUs (AMD EPYC).", "r²SCAN+rVV10 potentials and edges of a bulk crystal in our DFT code (18 atoms): 9 s on 16 vCPUs (AMD EPYC).", "HSE06 band edges of a bulk crystal in our DFT code (18 atoms): 22 s on 16 vCPUs (Intel Xeon).", "r²SCAN+rVV10 relaxation of a slab in our DFT code, 3 runs (55 to 145 atoms): 32 to 764 s each on 16 vCPUs (AMD EPYC).", "r²SCAN+rVV10 single point of a slab in our DFT code, 3 runs (55 to 145 atoms): 86 to 1,068 s each on 16 vCPUs (AMD EPYC, Intel Xeon)."]}